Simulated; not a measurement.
{"formula": "PaO2Cl", "space_group": "Cmcm", "property": "orbital make-up of the electronic states", "method": {"name": "r²SCAN+rVV10, with Löwdin's projections of the states", "program": "our DFT code", "known_error": "In our tests on 61 crystals, our DFT code and VASP agreed within 0.05 eV on a centre and 1 point on a share nine times in ten, but another choice of orbitals often changes a share by 10 to 60% of itself, and typically moves a centre by 0.1 eV, or by 0.3 for an early metal's d and 0.7 for a metal's p."}, "notes": ["Our DFT code projects the states on free atoms' orbitals, made orthogonal by Löwdin's method, and our own script averages over energy, so counts and shares are approximate.", "A shell's centre is the mean energy of the middle 80% of its filled states, over all its element's atoms, and its marks are the means around their 10% and 90% points. Its count includes its share of the bonds, so a formally empty shell has one too.", "What a shell has below the lowest energy that is counted, as in the 2s bands of N, O and F, is left out, so its count can be short.", "Energies are from the valence-band top, and states are counted down to −12 eV. A shell may have gaps between its marks, so its centre is a mean and needn't be a level. Weight in a distant band can pull a mark far out, and the centre too.", "In reality the 5f states of Pa are much changed by spin–orbit coupling and by correlation, which are left out, so their figures are only a rough guide.", "The shares of the highest filled and the lowest empty state are means over any states that are degenerate with them. Those within 0.3 eV can differ, since a flatter band nearby can outweigh that state.", "The rest of the states lies in shells that aren't named, such as most elements' outer s, or in no orbital, as between the atoms. Most metals' empty p shells aren't projected on, so their neighbours' counts and shares take in part of that weight.", "The d shell of Pa is wide enough to take in part of the neighbours' states, so its weight in the filled states can be too high.", "The remaining notes are on the crystal's structure and ground state.", "Few compounds of Pa have been made, so a missing competing phase is likelier than usual.", "Where empty 5f levels set the gap, that in r²SCAN+rVV10 can be far narrower than a hybrid functional's, and we haven't tested it against measurement.", "With spin–orbit coupling a gap in r²SCAN+rVV10 is usually too narrow, so it needn't be nearer the real one than the gap without."], "values": {"filled_shells": {"Pa 6d": {"electrons_per_atom": 1.5, "centre_eV": -3.26, "lower_mark_eV": -4.4, "upper_mark_eV": -1.8}, "Pa 5f": {"electrons_per_atom": 1.5, "centre_eV": -2.02, "lower_mark_eV": -3.5, "upper_mark_eV": -0.9}, "O 2p": {"electrons_per_atom": 4.5, "centre_eV": -2.48, "lower_mark_eV": -4.2, "upper_mark_eV": -1.0}, "Cl 3p": {"electrons_per_atom": 5.3, "centre_eV": -1.34, "lower_mark_eV": -2.6, "upper_mark_eV": -0.5}}, "shares_within_0.3_eV_of_the_valence_band_top_percent": {"Cl 3p": 52, "O 2p": 40, "Pa 5f": 3, "Pa 6d": 1, "the rest": 4}, "shares_within_0.3_eV_of_the_conduction_band_bottom_percent": {"Pa 5f": 98, "Pa 6d": 1, "Cl 3p": 1}, "shares_of_the_highest_filled_state_percent": {"O 2p": 57, "Cl 3p": 34, "Pa 5f": 1, "Pa 6d": 1, "the rest": 7}, "shares_of_the_lowest_empty_state_percent": {"Pa 5f": 100}}, "structure": {"cell": {"a": 4.166, "b": 18.718, "c": 4.006}, "sites": [["Pa", "4c", 0, 0.0855, 0.25], ["O", "4c", 0, 0.5863, 0.25], ["O", "4c", 0, 0.962, 0.25], ["Cl", "4c", 0, 0.8076, 0.25]], "relaxed_in": "r²SCAN+rVV10", "starting_structure": "a guess, made by putting other elements into another crystal's structure, and relaxing or resizing it with learned potentials"}, "ground_state": {"method": "r²SCAN+rVV10", "program": "our DFT code", "energy_above_hull_meV_per_atom": 0, "magnetic_order": "none"}, "run_times": {"this_property": ["Our DFT code, r²SCAN+rVV10 single point with density of states (8 atoms, 6×6×6 k-mesh, 14×14×14 k-mesh for the density of states): 40 s on 16 vCPUs (Intel Xeon)."]}}